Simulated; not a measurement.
{"material": "I4₁/amd LuVO₄(100) on Pmn2₁ Ag₃PS₄(100)", "family": "junctions of semiconductors and insulators", "design": {"substrate": "Ag3PS4", "film": "LuVO4", "fit": 1}, "method": "One abrupt interface between two stoichiometric slabs in vacuum, at 0 K, with the film strained to the substrate. Indices are on the axes of each space group's standard setting. Each crystal was relaxed beforehand in r²SCAN+rVV10 in VASP. The learned potential PET-MAD ranked its faces and endings, and with D3 chose the arrangement, and but for magnetic metals and some other magnets set the film's thinning and inner displacements and each slab's far face, which DFT holds as they are. r²SCAN+rVV10 in our DFT code (PAW, 480 eV, dipole correction) relaxed up to 6 Å on each side of the interface, and the same atoms of each slab alone, for up to three pairs of endings. The values are those of the pair with the highest work of separation less the cost of its two cuts, which is the potential's less what the bare slabs gain in DFT. Band edges are those of the unstrained bulk crystals in HSE06, plus any spin–orbit shift from r²SCAN in VASP, lined up by the atoms' potentials in each slab's middle, and followed to the interface along any field there.", "check_against_measurements": {"summary": "The valence offsets were compared with published measurements on 103 pairs, whatever face was measured, and the conduction offsets on 40, many of them derived from measured gaps. They were 0.91 and 0.93 eV off (root mean square). Half of the valence offsets were within 0.38 eV, but 19 missed by over 1 eV, and the worst by 3.9 eV. Sorted afterwards, those with a face that is said to be made neutral by a partly filled plane, or with a warning of a field, did no better than predicting no change, and those with a gap of over 6 eV were about 1.2 eV off. The work and the dipole are unchecked. About a fifth of the library was added after this comparison: most of its magnets, ordered alloys and semimetals, every crystal of over 24 atoms, and those with Pr, Nd or a noble gas.", "properties": {"valence offset": {"bar": "missed, with a mean error in a change of 0.92 eV, against a bar of 0.35 and 1.76 for predicting no change", "least_change_taken_as_resolved": "0.95 eV"}, "conduction offset": {"bar": "missed, with a mean error in a change of 0.70 eV, against a bar of 0.35 and 1.42 for predicting no change", "least_change_taken_as_resolved": "0.95 eV"}}}, "known_limit": "Where our DFT code holds a lanthanide's 4f shell in the core, it uses pslibrary's PAW files with an added f projector. That projector was set by agreement with VASP, so a repeat in VASP isn't wholly independent.", "warnings": ["The 4f electrons of Lu are held in the core, as for a trivalent atom, by pslibrary's PAW files with an added f projector that was set by agreement with VASP.", "Nothing tests how far the two crystals would react in time, or whether this interface could be grown. Other faces, endings or oxygen contents can give very different values."], "caution": "Some of these results are doubtful; see the notes after them.", "substrate": {"formula": "Ag3PS4", "space_group": "Pmn2_1", "lattice_lengths_A": [7.557, 6.855, 6.489], "face": "(100)", "cells_in_the_ending": 1, "outer_planes_before_relaxing": "AgS, AgPS₂ at 1.7 Å", "on_the_relaxed_bare_face": "each element's outermost atom lies at a depth of 0.0 Å for S, 0.6 Å for Ag and 1.6 Å for P", "hse06_gap_eV": 2.3, "r2scan_rvv10_gap_without_spin_orbit_coupling_eV": 1.55, "spin_orbit_coupling_included": true, "bare_ionisation_energy_eV": 6.06, "bare_electron_affinity_eV": 3.76}, "film": {"formula": "LuVO4", "space_group": "I4_1/amd", "lattice_lengths_A": [6.945, 6.945, 6.195], "face": "(100)", "cells_in_the_ending": 1, "outer_planes_before_relaxing": "O₂, Lu₂V₂O₄ at 1.3 Å, O₂ at 2.6 Å", "on_the_relaxed_bare_face": "each element's outermost atom lies at a depth of 0.0 Å for O, 1.2 Å for V and 1.3 Å for Lu", "note": "The lattice lengths are the unstrained crystal's, and the bare levels the strained film's.", "hse06_gap_eV": 4.42, "r2scan_rvv10_gap_without_spin_orbit_coupling_eV": 3.26, "spin_orbit_coupling_included": true, "bare_ionisation_energy_eV": 8.68, "bare_electron_affinity_eV": 4.26}, "fit": "1 cell of LuVO₄(100) on 1 of Ag₃PS₄(100), with [001] along [001], in 44.5 Å² and 120 atoms; the film is strained by +4.7% and −1.3% in the plane and −1.0% along its normal", "values": {"valence_offset_eV": -2.44, "conduction_offset_eV": -0.31, "work_of_separation_J_per_m2": 0.64, "shortest_distance_across_A": 2.37, "interface_dipole_eV": 0.19, "alignment": "staggered (type II), with the lower conduction edge in LuVO₄ and the higher valence edge in Ag₃PS₄"}, "standard_errors": {}, "definitions": {"valence_offset_eV": "The film's valence edge less the substrate's.", "conduction_offset_eV": "The film's conduction edge less the substrate's.", "work_of_separation_J_per_m2": "The energy to part the interface into two relaxed slabs, with the film still strained.", "shortest_distance_across_A": "The shortest distance between an atom of the substrate and one of the film.", "interface_dipole_eV": "How far joining raises the film's levels against the substrate's, from where a common vacuum level puts them."}, "search": ["the learned potential PET-MAD, with D3's dispersion, relaxed 32 placings, and has a work of separation of 0.61 J/m² for this one", "Ag₃PS₄ ends, before relaxing and in one cell of its face, in AgS, AgPS₂ at 1.7 Å", "LuVO₄ ends, before relaxing and in one cell of its face, in O₂, Lu₂V₂O₄ at 1.3 Å, O₂ at 2.6 Å"], "other_endings": [], "bonding": "shortest distance across 2.37 Å (O–Ag, the film's atom first); contacts within 1.17 times their covalent radii and 0.7 Å of both atoms' shortest: O–Ag 4.5 per nm² at 2.37–2.44 Å, Lu–S 4.5 per nm² at 2.82–3.35 Å", "structure": {"cell_A": [[6.489, 0.0, 0.0], [0.0, 6.855, 0.0], [0.0, 0.0, 56.0]], "symbols": "Ag S Ag P S S S Ag Ag S Ag P S S S Ag Ag S Ag P S S S Ag Ag S Ag P S S S Ag Ag S Ag P S S S Ag Ag S Ag P S S S Ag O O Lu Lu V V O O O O O O O O Lu Lu V V O O O O O O O O Lu Lu V V O O O O O O O O Lu Lu V V O O O O O O O O Lu Lu V V O O O O O O O O Lu Lu V V O O O O O O", "substrate_atoms": 48, "positions_from_the_learned_potential_A": [[2.64, 2.48, 7.21], [2.31, 4.72, 6.6], [6.29, 0.55, 8.9], [3.24, 5.5, 8.22], [2.39, 0.54, 8.48], [5.26, 5.43, 7.93], [2.69, 4.56, 10.0], [3.55, 2.12, 10.06], [0.14, 4.88, 10.17], [5.99, 2.41, 10.49], [3.22, 5.85, 12.14], [0.17, 1.34, 12.14], [5.79, 6.33, 12.14], [2.21, 1.32, 12.14], [6.02, 2.36, 13.82], [0.34, 4.81, 13.83], [3.58, 2.04, 14.23], [2.78, 4.49, 14.24], [6.47, 1.0, 15.92], [3.41, 5.52, 15.92], [2.55, 0.52, 15.92], [5.45, 5.53, 15.92], [2.78, 4.49, 17.59], [3.58, 2.04, 17.61], [0.34, 4.81, 18.01], [6.02, 2.36, 18.02], [3.22, 5.85, 19.7], [0.17, 1.34, 19.7], [5.79, 6.33, 19.7], [2.21, 1.32, 19.7], [6.02, 2.36, 21.37], [0.34, 4.81, 21.38], [3.58, 2.04, 21.79], [2.78, 4.49, 21.8], [0.09, 0.65, 23.2], [3.39, 5.5, 23.51], [2.62, 0.54, 23.48], [5.42, 5.32, 23.59], [2.62, 4.55, 25.2], [3.52, 2.1, 25.31], [0.06, 4.88, 25.87], [6.02, 2.15, 25.2], [3.42, 6.3, 26.89], [0.07, 1.57, 27.09], [5.85, 6.56, 27.68], [2.09, 1.58, 27.35], [5.76, 3.09, 28.21], [1.76, 4.23, 28.13], [5.62, 2.78, 49.4], [6.29, 6.21, 49.4], [1.84, 6.2, 48.06], [3.59, 2.78, 48.06], [0.28, 2.78, 48.22], [5.15, 6.2, 48.22], [1.45, 4.06, 48.28], [3.98, 4.92, 48.28], [1.45, 1.49, 48.28], [3.97, 0.63, 48.28], [6.26, 6.2, 46.86], [5.66, 2.78, 46.86], [2.39, 6.2, 45.98], [3.04, 2.78, 45.98], [5.18, 2.78, 44.72], [0.25, 6.2, 44.72], [3.5, 6.2, 44.68], [1.92, 2.78, 44.68], [4.63, 0.64, 44.69], [0.8, 1.49, 44.69], [4.62, 4.91, 44.68], [0.79, 4.06, 44.68], [3.04, 2.78, 43.39], [2.38, 6.2, 43.39], [5.63, 2.77, 42.55], [6.28, 6.21, 42.55], [1.9, 6.2, 41.25], [3.52, 2.78, 41.25], [0.27, 2.78, 41.25], [5.15, 6.2, 41.25], [1.42, 4.04, 41.25], [4.0, 4.94, 41.25], [1.42, 1.52, 41.25], [3.99, 0.61, 41.25], [6.28, 6.2, 39.95], [5.63, 2.78, 39.95], [2.38, 6.2, 39.11], [3.04, 2.78, 39.11], [5.14, 2.78, 37.81], [0.28, 6.2, 37.81], [3.51, 6.2, 37.81], [1.91, 2.78, 37.81], [4.67, 0.61, 37.81], [0.76, 1.52, 37.81], [4.67, 4.94, 37.81], [0.75, 4.03, 37.81], [3.04, 2.78, 36.51], [2.38, 6.2, 36.51], [5.63, 2.77, 35.67], [6.28, 6.21, 35.67], [1.95, 6.21, 34.34], [3.54, 2.77, 34.4], [0.28, 2.77, 34.39], [5.18, 6.21, 34.36], [1.39, 4.07, 34.37], [4.06, 4.92, 34.34], [1.4, 1.48, 34.4], [4.04, 0.63, 34.38], [6.29, 6.25, 33.05], [5.67, 2.74, 33.08], [2.43, 6.23, 32.14], [3.05, 2.71, 32.28], [5.11, 2.77, 30.97], [0.27, 6.22, 30.94], [3.51, 6.18, 30.81], [1.89, 2.79, 30.99], [4.63, 0.64, 30.73], [0.77, 1.48, 30.83], [4.72, 4.94, 30.85], [0.75, 4.09, 31.03], [3.0, 2.97, 29.76], [2.39, 6.03, 29.55]], "relaxed_positions_A": [[2.64, 2.48, 7.21], [2.31, 4.72, 6.6], [6.29, 0.55, 8.9], [3.24, 5.5, 8.22], [2.39, 0.54, 8.48], [5.26, 5.43, 7.93], [2.69, 4.56, 10.0], [3.55, 2.12, 10.06], [0.14, 4.88, 10.17], [5.99, 2.41, 10.49], [3.22, 5.85, 12.14], [0.17, 1.34, 12.14], [5.79, 6.33, 12.14], [2.21, 1.32, 12.14], [6.02, 2.36, 13.82], [0.34, 4.81, 13.83], [3.58, 2.04, 14.23], [2.78, 4.49, 14.24], [6.47, 1.0, 15.92], [3.41, 5.52, 15.92], [2.55, 0.52, 15.92], [5.45, 5.53, 15.92], [2.78, 4.49, 17.59], [3.58, 2.04, 17.61], [0.34, 4.81, 18.01], [6.02, 2.36, 18.02], [3.22, 5.85, 19.7], [0.17, 1.34, 19.7], [5.79, 6.33, 19.7], [2.21, 1.32, 19.7], [6.02, 2.36, 21.37], [0.34, 4.81, 21.38], [3.58, 2.04, 21.79], [2.78, 4.49, 21.8], [0.09, 0.66, 23.21], [3.38, 5.5, 23.51], [2.61, 0.55, 23.49], [5.42, 5.33, 23.6], [2.62, 4.55, 25.2], [3.52, 2.12, 25.31], [0.09, 4.89, 25.87], [6.01, 2.14, 25.22], [3.44, 6.32, 26.88], [0.07, 1.57, 27.12], [5.86, 6.54, 27.71], [2.1, 1.59, 27.36], [5.77, 3.09, 28.24], [1.76, 4.25, 28.14], [5.62, 2.77, 49.36], [6.3, 6.2, 49.36], [1.85, 6.2, 48.02], [3.59, 2.77, 48.02], [0.28, 2.77, 48.18], [5.15, 6.2, 48.18], [1.46, 4.06, 48.24], [3.98, 4.91, 48.24], [1.45, 1.49, 48.23], [3.98, 0.63, 48.23], [6.26, 6.2, 46.82], [5.66, 2.77, 46.82], [2.39, 6.2, 45.94], [3.04, 2.77, 45.94], [5.18, 2.77, 44.67], [0.25, 6.2, 44.67], [3.51, 6.2, 44.64], [1.92, 2.77, 44.64], [4.63, 0.63, 44.64], [0.8, 1.48, 44.64], [4.63, 4.91, 44.64], [0.8, 4.06, 44.64], [3.04, 2.77, 43.35], [2.39, 6.2, 43.35], [5.63, 2.77, 42.5], [6.29, 6.2, 42.5], [1.9, 6.2, 41.21], [3.53, 2.77, 41.21], [0.28, 2.77, 41.2], [5.16, 6.2, 41.2], [1.43, 4.03, 41.21], [4.01, 4.94, 41.21], [1.43, 1.51, 41.2], [4.0, 0.6, 41.2], [6.29, 6.2, 39.91], [5.63, 2.77, 39.91], [2.39, 6.2, 39.06], [3.04, 2.77, 39.06], [5.15, 2.77, 37.77], [0.28, 6.2, 37.77], [3.52, 6.2, 37.77], [1.91, 2.77, 37.77], [4.67, 0.61, 37.77], [0.76, 1.51, 37.77], [4.67, 4.94, 37.76], [0.75, 4.03, 37.77], [3.04, 2.77, 36.47], [2.39, 6.2, 36.47], [5.63, 2.77, 35.62], [6.29, 6.2, 35.62], [1.95, 6.21, 34.3], [3.57, 2.77, 34.37], [0.3, 2.77, 34.35], [5.18, 6.21, 34.33], [1.4, 4.08, 34.35], [4.06, 4.91, 34.31], [1.41, 1.48, 34.37], [4.04, 0.63, 34.35], [6.31, 6.24, 33.02], [5.68, 2.74, 33.05], [2.44, 6.22, 32.15], [3.06, 2.72, 32.28], [5.09, 2.77, 30.96], [0.27, 6.22, 30.92], [3.52, 6.18, 30.81], [1.89, 2.79, 31.0], [4.63, 0.65, 30.74], [0.77, 1.47, 30.85], [4.74, 4.94, 30.83], [0.76, 4.09, 31.03], [3.01, 2.95, 29.78], [2.37, 6.04, 29.57]], "largest_force_eV_per_A": 0.066}, "notes_on_the_results": {"warnings": ["In the slab of LuVO₄, the elements' potentials have shifted from the bulk's by amounts that differ by 0.25 eV, and their mean places its edges.", "The joined cell has rearranged, moving an atom of Ag in Ag₃PS₄ by 1.7 Å, and another search could end elsewhere."]}, "run_times": ["structure search with the learned potential PET-MAD and D3 (120 atoms): 318 s on 16 vCPUs (AMD EPYC).", "r²SCAN+rVV10 potentials and edges of a bulk crystal in our DFT code (16 atoms): 18 s on 16 vCPUs (Intel Xeon).", "HSE06 band edges of a bulk crystal in our DFT code (16 atoms): 8 s on 16 vCPUs (AMD EPYC).", "r²SCAN+rVV10 potentials and edges of a bulk crystal in our DFT code (12 atoms): 6 s on 16 vCPUs (AMD EPYC).", "HSE06 band edges of a bulk crystal in our DFT code (12 atoms): 53 s on 16 vCPUs (AMD EPYC).", "r²SCAN+rVV10 relaxation of a slab in our DFT code, 2 runs (72 to 120 atoms): 440 to 1,777 s each on 16 vCPUs (Intel Xeon).", "r²SCAN+rVV10 single point of a slab in our DFT code, 2 runs (72 to 120 atoms): 270 to 788 s each on 16 vCPUs (AMD EPYC, Intel Xeon).", "r²SCAN+rVV10 relaxation of a slab in our DFT code (48 atoms): 94 s on 16 vCPUs (Intel Xeon).", "r²SCAN+rVV10 single point of a slab in our DFT code (48 atoms): 28 s on 16 vCPUs (AMD EPYC)."]}